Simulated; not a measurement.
{"film": "amorphous In–Ga–Zn oxide (In:Ga:Zn = 2:1:3)", "defect": "one added F", "series": "Added F atoms in amorphous In–Ga–Zn oxide (In:Ga:Zn = 2:1:3), from site to site", "method": "Plane-wave PAW DFT in our DFT code, at the one k-point (¼, ¼, ¼) and at the film's own fixed lattice. r²SCAN found the structures, with the middle of a smooth cutoff at 330 eV in the searches and then at 540 eV. HSE06, DD-PBE0 and HISS are single points at those structures, at 510 eV. DD-PBE0 has 1/ε∞ = 0.26 of exact exchange, by the film's calculated ε∞, and HISS is a double range-separated hybrid. An even number of electrons was relaxed without spin, and then tested for a lower magnetic state in r²SCAN, but not in the hybrids. \"HSE06, relaxed\" is no single point, but has each structure converged again in HSE06. At each charge DFT relaxed starting structures about the site. Where a first round of those gave a form of the wanted sort, with an even number of electrons, a learned potential proposed more. The lowest form of that sort was taken, which needn't be the lowest in the cell. Where hops were searched, it then settled, step by step, into any lower minimum that it reaches with its charge kept, either over less than 0.2 eV or, if that minimum is no hop away, by a way no higher than its lowest hop. The film wasn't annealed about it. Only the ion F⁻ was searched, between the film's atoms or in the place of an O that it pushes out. The first starts lay within about 3.5 Å of the chosen O, and were followed wherever they relaxed to. A hop moves the defect by over 1.5 Å, or changes which anions are bonded to each other. It keeps its charge all the way, and in r²SCAN has a barrier back of at least 0.15 eV. Ways on which the charge leaves for a band weren't aimed at, and don't count. A move of under 2.5 Å counts only if the ion both loses a metal and gains one. Changing places with an O was hardly searched. A hop may only cross the void that it's in, and leaving that can take several times as much, so the lowest doesn't show how mobile it is. A hop's barrier is r²SCAN's highest saddle over the start, with no zero-point energy or correction for images. Where it has several, those within 0.1 eV of that one were tested too, and some lower ones, as where its prefactor is large. Its rate adds the waiting time over any of them that lengthens the wait by a quarter or more in some method. An untested one may still be the slowest. A rate is along that one way, and counts no time in any minimum but the start. A hop's end may fall further. A single hop may be undone, so these aren't the activation energies of diffusion. Climbing-image nudged elastic bands (NEBs) ran towards the likeliest neighbouring minima. A saddle was sought at each hump, and any that converged was relaxed down both sides, until saddles, or NEBs with no hump, joined the two ends, or a few rounds had run. The lowest hops found are given, with each sort of end in turn. Rates are from harmonic transition-state theory with quantum modes and no thermal expansion, times Skodje and Truhlar's tunnelling factor for a parabolic barrier. A prefactor is one saddle's rate divided by exp(−barrier/kT), so it includes the zero-point energy, which the barrier leaves out. Every method's rate has r²SCAN's prefactor, in which any other mode within 15 cm⁻¹ of zero counts as 15. The modes are the whole cell's, at the lower cutoff. Structures and charges are r²SCAN's. A way that was still unjoined after a few rounds of NEBs was dropped, unless those put it under every joined hop, in which case more were run. In, Ga and Zn count as bonded to O, F or N within 2.65, 2.35 and 2.5 Å, and to Cl within 0.35 more. Two anions are bonded within 2.1 Å, or 2.3 with Cl. A metal's count of O leaves out an added O₂. Its bond to O is broken or made if it passes that length by 0.15 Å on both sides.", "film's_making": "The film is modelled by 7 cubic, periodic and stoichiometric cells of 162 atoms, with no surface and no hydrogen of their own. A learned potential cooled each from a melt, at 10 K/ps from 1,900 to 700 K, at no pressure. 3 more of this film's cells were dropped for beginning to crystallise. r²SCAN relaxed the cells to zero pressure, though a cube keeps a shear stress of about 1 GPa, and aged them: it put a vacancy (neutral, and +2) or a proton at each O, or a hydride beside each metal atom, relaxed, undid that and relaxed again, and kept any form that was over 0.04 eV lower with no O–O or metal–metal bond. A wider search can still find lower ones. A sputtered or ALD film isn't made so, and its structure may differ.", "known_errors": "At 14 sites of seven such defects in two compositions, r²SCAN's search was repeated with about twice the starts and paths. Two, of F and Cl in an O's place, found lower starts and hadn't ended. Of the others' 14 lowest barriers, eight stayed within 0.05 eV, and six fell, by 3 to 23%, so a lower hop is often missed. Converged again in cells four times as large, in r²SCAN at the lower cutoff, 13 barriers moved by 0.06 eV (root mean square; 4% of their mean), and one of them by about 20%. Another, which moves 26 atoms, didn't converge there. At the same structures, 94 r²SCAN barriers, none of them O₂'s, differed in VASP by 0.05 eV (root mean square; 4% of their mean), and the oxide ion's by 9%. Against the RPA at the same structures, 131 barriers of F, Cl, N₂ and the oxide ion differed by 8% in r²SCAN, 4% in HSE06, 5% in DD-PBE0 and 14% in HISS (root mean squares, over their mean of 1.3 eV). These defects' prefactors weren't tested, and nor was the harmonic approximation.", "lab_check": "We know of no measured barrier or rate that is surely this defect's, so these values are unchecked.", "cell": {"atoms": "In24 Ga12 Zn36 O90", "side_Å": 12.76, "film's_density_g/cm³": 6.06}, "site": "cell 7, site 80, an O that was chosen at random, apart from its cell's others", "charges": [{"charge": "−1", "start": {"it_is": "a fluoride ion", "its_anions": [{"atom": "F", "its_metals_(and_how_many_O_each_has)": "Ga at 1.89 Å (5 O), Ga at 2.12 Å (4 O)", "Bader_charge_e": -0.81}]}, "search": "21 relaxations at neighbouring places, 31 NEBs and 38 saddles, some of which may be the same", "hops": [{"hop": "F moves to another place", "its_move_Å": 2.82, "its_metals": {"kept": "none", "lost": "Ga2", "gained": "GaZn2"}, "saddles_on_the_way": 1, "film's_change": {"furthest_move": "F by 2.82 Å", "move_over_0.5_Å": "1 F", "bonds_made": "1 Zn–O"}, "saddle": {"its_unstable_mode_moves_most": "F", "its_anions": [{"atom": "F", "its_metals_(and_how_many_O_each_has)": "Zn at 1.97 Å (3 O), Zn at 2.08 Å (4 O), Ga at 2.18 Å (4 O)", "Bader_charge_e": -0.81}], "atoms_within_3.5_Å_of_the_moving_F_xyz": "F 0.00 0.00 0.00; Zn -1.57 -0.48 -1.09; Zn 1.41 0.94 1.20; Ga 1.34 -1.54 -0.77; O 2.40 -0.51 0.33; O -0.27 -1.83 -1.73; O -2.45 -1.06 0.53; O -0.05 1.86 2.01; O 0.66 1.32 -2.51; O 2.09 2.31 -0.13; Ga -1.48 -2.27 1.61; Ga 0.83 2.74 -1.37; O -2.34 1.06 -2.05; O -0.95 -0.81 3.10; O 1.35 -3.19 0.10", "imaginary_wavenumber_cm⁻¹": 65}, "end": {"it_is": "a fluoride ion", "its_anions": [{"atom": "F", "its_metals_(and_how_many_O_each_has)": "Zn at 1.98 Å (3 O), Ga at 2.05 Å (4 O), Zn at 2.24 Å (4 O)", "Bader_charge_e": -0.81}]}, "end_over_the_start_eV": {"r²SCAN": 0.34, "HSE06": 0.32, "DD-PBE0": 0.32, "HISS": 0.3, "HSE06, relaxed": 0.32}, "barrier_eV": {"r²SCAN": 0.86, "HSE06": 0.88, "DD-PBE0": 0.89, "HISS": 0.99, "HSE06, relaxed": 0.88}, "barrier's_range_across_methods": {"eV": 0.13, "percent_of_their_mean": 14}, "zero-point_change_eV": -0.03, "rates": {"100 °C": {"prefactor_THz": 8.6, "log10_of_the_rate_per_second": {"r²SCAN": 1.3, "HSE06": 1.1, "DD-PBE0": 0.9, "HISS": -0.4, "HSE06, relaxed": 1.1}, "range_in_decades": 1.7}, "250 °C": {"prefactor_THz": 7.7, "log10_of_the_rate_per_second": {"r²SCAN": 4.6, "HSE06": 4.4, "DD-PBE0": 4.3, "HISS": 3.4, "HSE06, relaxed": 4.4}, "range_in_decades": 1.2}, "400 °C": {"prefactor_THz": 7.3, "log10_of_the_rate_per_second": {"r²SCAN": 6.4, "HSE06": 6.3, "DD-PBE0": 6.2, "HISS": 5.5, "HSE06, relaxed": 6.3}, "range_in_decades": 1.0}}}, {"hop": "F moves to another place", "its_move_Å": 2.83, "its_metals": {"kept": "none", "lost": "Ga2", "gained": "InZn2"}, "saddles_on_the_way": 1, "film's_change": {"furthest_move": "F by 2.83 Å", "move_over_0.5_Å": "1 F and 1 O"}, "saddle": {"its_unstable_mode_moves_most": "F", "its_anions": [{"atom": "F", "its_metals_(and_how_many_O_each_has)": "Zn at 1.96 Å (4 O), Zn at 2.16 Å (5 O)", "Bader_charge_e": -0.82}], "atoms_within_3.5_Å_of_the_moving_F_xyz": "F 0.00 0.00 0.00; Zn -0.05 1.75 -0.89; Zn -0.69 -1.01 1.78; O 1.05 -1.87 1.23; Zn 2.33 -1.20 -0.08; O 0.44 0.76 -2.51; O -2.43 -0.11 1.23; O -0.34 0.91 2.64; O 1.54 2.42 0.34; Zn 0.04 -2.96 -0.07; O -1.68 2.48 -0.15; Zn -1.83 1.77 1.59; In 1.65 1.33 2.21; Ga -0.02 -0.87 -2.98; O 0.03 -2.43 -1.97; O -1.69 -2.56 0.71; Ga -2.88 -1.46 -0.36; O 3.00 -0.35 -1.74", "imaginary_wavenumber_cm⁻¹": 101}, "end": {"it_is": "a fluoride ion", "its_anions": [{"atom": "F", "its_metals_(and_how_many_O_each_has)": "Zn at 2.02 Å (4 O), Zn at 2.12 Å (4 O), In at 2.20 Å (5 O)", "Bader_charge_e": -0.79}]}, "end_over_the_start_eV": {"r²SCAN": 0.89, "HSE06": 0.88, "DD-PBE0": 0.88, "HISS": 0.91, "HSE06, relaxed": 0.88}, "barrier_eV": {"r²SCAN": 1.21, "HSE06": 1.26, "DD-PBE0": 1.27, "HISS": 1.36, "HSE06, relaxed": 1.26}, "barrier's_range_across_methods": {"eV": 0.15, "percent_of_their_mean": 12}, "zero-point_change_eV": -0.02, "rates": {"100 °C": {"prefactor_THz": 4.8, "log10_of_the_rate_per_second": {"r²SCAN": -3.7, "HSE06": -4.3, "DD-PBE0": -4.5, "HISS": -5.7, "HSE06, relaxed": -4.3}, "range_in_decades": 2.0}, "250 °C": {"prefactor_THz": 4.5, "log10_of_the_rate_per_second": {"r²SCAN": 1.0, "HSE06": 0.5, "DD-PBE0": 0.4, "HISS": -0.5, "HSE06, relaxed": 0.5}, "range_in_decades": 1.5}, "400 °C": {"prefactor_THz": 4.4, "log10_of_the_rate_per_second": {"r²SCAN": 3.6, "HSE06": 3.2, "DD-PBE0": 3.1, "HISS": 2.4, "HSE06, relaxed": 3.2}, "range_in_decades": 1.1}}}], "barriers_of_the_other_hops_that_were_found,_in_r²SCAN_at_the_lower_cutoff_eV": [1.34, 1.66, 1.85]}], "note_on_the_runs": "A run of rough relaxations has up to four, with the time of all and the steps of the longest.", "run_times": ["rough r²SCAN relaxations of a search, in our DFT code, 6 runs (163 atoms): 151 to 1,312 s each on 4 vCPUs (AMD EPYC, Intel Xeon).", "rough r²SCAN bands, with their saddles and descents, in our DFT code, 31 runs (163 atoms): 306 to 6,696 s each on 4 vCPUs (AMD EPYC, AMD EPYC 9755, Intel Xeon).", "r²SCAN saddle search and single point, in our DFT code, 2 runs (163 atoms): 250 to 340 s each on 8 vCPUs (AMD EPYC 9755, Intel Xeon 6975P-C).", "single points in HSE06, DD-PBE0, HISS, with the search for lower states, in our DFT code, 4 runs (163 atoms): 38 to 40 s each on one H100.", "HSE06 saddle search and single point, in our DFT code, 2 runs (163 atoms): 28 to 29 s each on one H100.", "r²SCAN relaxation and single point, in our DFT code, 2 runs (163 atoms): 250 to 269 s each on 8 vCPUs (AMD EPYC 9755, Intel Xeon 6975P-C).", "HSE06 relaxation and single point, in our DFT code, 2 runs (163 atoms): 23 s each on one H100.", "the whole cell's rough r²SCAN force constants, by finite differences, in our DFT code, 3 runs (163 atoms): 187 to 193 s each on one H100."]}